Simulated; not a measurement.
{"material": "Pm-3m ScPt₃(100) on P2₁/c ZnAs₂(100)", "family": "metals on semiconductors and insulators", "design": {"substrate": "ZnAs2", "film": "ScPt3", "fit": 1}, "method": "One abrupt interface between two stoichiometric slabs in vacuum, at 0 K, with the film strained to the substrate. Indices are on the axes of each space group's standard setting. Each crystal was relaxed beforehand in r²SCAN+rVV10 in VASP. The learned potential PET-MAD ranked its faces and endings, and with D3 chose the arrangement, and but for magnetic metals and some other magnets set the film's thinning and inner displacements and each slab's far face, which DFT holds as they are. r²SCAN+rVV10 in our DFT code (PAW, 480 eV, dipole correction) relaxed up to 6 Å on each side of the interface, and the same atoms of each slab alone, for up to three pairs of endings. The values are those of the pair with the highest work of separation less the cost of its two cuts, which is the potential's less what the bare slabs gain in DFT. Band edges are those of the unstrained bulk crystals in HSE06, plus any spin–orbit shift from r²SCAN in VASP, lined up by the atoms' potentials in each slab's middle, and followed to the interface along any field there.", "check_against_measurements": {"summary": "The barriers were compared with published measurements on 249 pairs, whatever face was measured and with a pair's two barriers related by its measured gap, and were 0.45 eV off for electrons and 0.53 for holes (root mean square), with the largest misses on wide gaps. Their differences between two substrates under one metal beat predicting none, though for electrons only narrowly without the gaps of over 5 eV, but those between two metals on one substrate didn't: they were 0.44 eV off against 0.38, though 70% of those measured at 0.2 eV or more had the right sign. The works were compared with those of 62 pairs, mostly from liquid drops on ceramics or glass and then raised by 28% (the median by which the solid metals' calculated surface energies exceed their liquids' measured surface tensions), and were 0.76 J/m² too high on average, most of all on nitrides, SiC and diamond, and their differences were worse than predicting none (1.04 against 0.54 J/m²). The dipole is unchecked. Where two metals' barriers were calculated to differ by 0.65 eV or more, the measured difference was typically a third of that, so a ranking of metals is the calculation's, and may not hold in real contacts. The 25 electron barriers that were calculated at 0.6 eV or less, with 1.5 eV or more for holes, were 0.5 eV too low on average. About a fifth of the library was added after this comparison: most of its magnets, ordered alloys and semimetals, every crystal of over 24 atoms, and those with Pr, Nd or a noble gas. Eleven electron barriers with those metals, seven of them Cr's, were then 0.77 eV off, or 0.43 without Cr on BN, which was 2.2 eV too low. Three more were stopped unfinished.", "properties": {"electron barrier": {"bar": "missed, with an error in a change of substrate of 0.63 eV, against a bar of 0.40 and 1.31 for predicting no change", "least_change_taken_as_resolved": "0.65 eV"}, "hole barrier": {"bar": "missed, with an error in a change of substrate of 0.80 eV, against a bar of 0.40 and 1.71 for predicting no change", "least_change_taken_as_resolved": "0.8 eV"}}, "failed": {"a barrier's change between two metals on one substrate": "an error of 0.44 eV, against a bar of 0.40 and 0.38 for predicting no change", "work of separation": "an error in a change of 1.04 J/m², against a bar of 0.45 and 0.54 for predicting no change"}}, "known_limit": "Against measurements of liquid metals on crystals with a gap, this method's works of separation did worse than predicting no change. They are those of ideal, clean faces, and can be many times the measured ones, above all on diamond, SiC and nitrides.", "warnings": ["Nothing tests how far the two crystals would react in time, or whether this interface could be grown. Other faces, endings or oxygen contents can give very different values."], "substrate": {"formula": "ZnAs2", "space_group": "P2_1/c", "lattice_lengths_A": [9.262, 7.651, 7.978], "face": "(100)", "cells_in_the_ending": 1, "outer_planes_before_relaxing": "Zn₂As₂, As₄ at 1.3 Å, Zn₂As₂ at 2.8 Å", "on_the_relaxed_bare_face": "each element's outermost atom lies at a depth of 0.0 Å for As and 0.5 Å for Zn", "hse06_gap_eV": 0.88, "r2scan_rvv10_gap_without_spin_orbit_coupling_eV": 0.49, "spin_orbit_coupling_included": true, "bare_ionisation_energy_eV": 4.61, "bare_electron_affinity_eV": 3.73}, "film": {"formula": "ScPt3", "space_group": "Pm-3m", "lattice_lengths_A": [3.973, 3.973, 3.973], "face": "(100)", "cells_in_the_ending": 1, "outer_planes_before_relaxing": "Pt₂, ScPt at 2.0 Å", "on_the_relaxed_bare_face": "each element's outermost atom lies at a depth of 0.0 Å for Pt and 1.9 Å for Sc", "note": "The lattice lengths are the unstrained crystal's, and the bare levels the strained film's.", "bare_work_function_eV": 5.22}, "fit": "4 cells of ScPt₃(100) on 1 of ZnAs₂(100), with [001] along [010], in 61.0 Å² and 120 atoms; the film is strained by +0.4% and −3.7% in the plane and +2.0% along its normal", "values": {"electron_barrier_eV": 0.51, "hole_barrier_eV": 0.37, "work_of_separation_J_per_m2": 2.48, "shortest_distance_across_A": 2.46, "interface_dipole_eV": 0.99}, "standard_errors": {}, "definitions": {"electron_barrier_eV": "The substrate's conduction edge less the Fermi level.", "hole_barrier_eV": "The Fermi level less the substrate's valence edge.", "work_of_separation_J_per_m2": "The energy to part the interface into two relaxed slabs, with the film still strained.", "shortest_distance_across_A": "The shortest distance between an atom of the substrate and one of the film.", "interface_dipole_eV": "How far joining raises the film's levels against the substrate's, from where a common vacuum level puts them."}, "search": ["the learned potential PET-MAD, with D3's dispersion, relaxed 32 placings of 2 pairs of endings, and has a work of separation of 2.58 J/m² for this one", "ZnAs₂ ends, before relaxing and in one cell of its face, in Zn₂As₂, As₄ at 1.3 Å, Zn₂As₂ at 2.8 Å", "ScPt₃ ends, before relaxing and in one cell of its face, in Pt₂, ScPt at 2.0 Å"], "other_endings": ["in the same DFT with ScPt₃ ending in ScPt, Pt₂ at 2.0 Å, which ranks 0.24 J/m² behind: electron barrier 0.11 eV, hole barrier 0.77 eV, dipole +0.85 eV and work of separation 2.23 J/m², with a bare work function of 4.69 eV for ScPt₃ and Pt–As nearest across (its joined cell's furthest atom, of Zn, moved 0.71 Å; less sure, for charge in r²SCAN's own bands)"], "bonding": "shortest distance across 2.46 Å (Pt–As, the film's atom first); contacts within 1.17 times their covalent radii and 0.7 Å of both atoms' shortest: Pt–As 13.1 per nm² at 2.46–2.58 Å, Pt–Zn 13.1 per nm² at 2.56–2.64 Å", "structure": {"cell_A": [[7.651, 0.0, 0.0], [0.0, 7.978, 0.0], [0.0, 0.0, 50.4]], "symbols": "Zn Zn As As As As As As Zn Zn As As As As Zn Zn As As As As As As Zn Zn Zn Zn As As As As As As Zn Zn As As As As Zn Zn As As As As As As Zn Zn Zn Zn As As As As As As Zn Zn As As As As Zn Zn As As As As As As Zn Zn Sc Pt Pt Pt Sc Pt Pt Pt Sc Pt Pt Pt Sc Pt Pt Pt Sc Pt Pt Pt Sc Pt Pt Pt Sc Pt Pt Pt Sc Pt Pt Pt Sc Pt Pt Pt Sc Pt Pt Pt Sc Pt Pt Pt Sc Pt Pt Pt", "substrate_atoms": 72, "positions_from_the_learned_potential_A": [[4.9, 4.98, 7.16], [6.58, 0.99, 7.16], [4.22, 0.97, 6.61], [7.25, 4.96, 6.61], [3.85, 2.94, 8.04], [7.62, 6.94, 8.04], [3.89, 7.01, 8.09], [7.59, 3.02, 8.09], [1.9, 6.97, 9.5], [1.92, 2.98, 9.5], [5.69, 3.0, 9.65], [5.79, 6.99, 9.66], [1.95, 4.98, 10.84], [1.87, 0.99, 10.84], [5.75, 1.01, 11.0], [5.72, 4.99, 11.0], [3.74, 1.01, 12.39], [0.09, 5.0, 12.39], [3.77, 4.97, 12.44], [0.06, 0.98, 12.44], [3.25, 6.99, 13.73], [0.57, 3.0, 13.73], [3.05, 2.98, 13.76], [0.77, 6.97, 13.76], [4.6, 6.98, 15.76], [6.88, 2.99, 15.76], [4.4, 2.98, 15.79], [7.08, 6.96, 15.79], [3.88, 4.99, 17.08], [7.59, 1.01, 17.08], [3.91, 0.97, 17.12], [7.57, 4.96, 17.12], [1.91, 0.99, 18.54], [1.92, 4.98, 18.54], [5.7, 4.98, 18.67], [5.77, 0.99, 18.67], [1.95, 6.98, 19.89], [1.88, 2.99, 19.89], [5.74, 2.99, 20.02], [5.73, 6.98, 20.02], [3.74, 3.01, 21.44], [0.09, 7.0, 21.44], [3.77, 6.97, 21.48], [0.06, 2.98, 21.48], [3.25, 1.01, 22.77], [0.57, 5.0, 22.77], [3.05, 4.98, 22.8], [0.77, 0.99, 22.8], [4.6, 1.0, 24.8], [6.88, 4.99, 24.8], [4.4, 4.97, 24.83], [7.08, 0.98, 24.83], [3.88, 6.99, 26.12], [7.59, 3.0, 26.12], [3.91, 2.97, 26.16], [7.57, 6.96, 26.16], [1.91, 2.99, 27.58], [1.92, 6.98, 27.58], [5.7, 6.99, 27.71], [5.77, 3.0, 27.71], [1.94, 0.99, 28.98], [1.89, 4.98, 28.97], [5.76, 4.99, 29.02], [5.73, 1.01, 29.02], [3.81, 5.0, 30.44], [0.02, 1.01, 30.44], [3.82, 0.98, 30.49], [0.01, 4.97, 30.49], [3.79, 3.01, 32.06], [0.06, 6.99, 32.06], [3.76, 6.96, 31.89], [0.08, 2.97, 31.9], [5.75, 1.0, 43.79], [0.01, 6.98, 43.68], [0.01, 1.0, 41.7], [5.75, 6.98, 41.69], [5.75, 1.0, 39.66], [0.01, 6.98, 39.66], [0.01, 1.0, 37.66], [5.74, 6.98, 37.66], [5.74, 1.0, 35.61], [7.65, 6.98, 35.68], [7.65, 1.03, 33.66], [5.75, 6.98, 33.55], [1.92, 1.0, 43.79], [3.83, 6.98, 43.68], [3.83, 1.0, 41.7], [1.92, 6.98, 41.69], [1.92, 1.0, 39.66], [3.83, 6.98, 39.66], [3.84, 1.0, 37.66], [1.93, 6.98, 37.66], [1.92, 1.0, 35.62], [3.84, 6.98, 35.64], [3.84, 0.96, 33.65], [1.92, 6.98, 33.63], [5.75, 4.99, 43.79], [0.01, 2.99, 43.68], [0.01, 4.99, 41.7], [5.75, 2.99, 41.69], [5.75, 4.99, 39.66], [0.01, 2.99, 39.66], [0.01, 4.99, 37.66], [5.75, 2.99, 37.66], [5.75, 4.98, 35.61], [0.0, 2.99, 35.64], [0.0, 4.95, 33.65], [5.74, 2.99, 33.55], [1.92, 4.99, 43.79], [3.83, 2.99, 43.68], [3.83, 4.99, 41.7], [1.92, 2.99, 41.69], [1.92, 4.99, 39.66], [3.83, 2.99, 39.66], [3.84, 4.99, 37.66], [1.92, 2.99, 37.66], [1.92, 4.98, 35.62], [3.84, 2.99, 35.68], [3.84, 5.02, 33.66], [1.92, 2.99, 33.63]], "relaxed_positions_A": [[4.9, 4.98, 7.16], [6.58, 0.99, 7.16], [4.22, 0.97, 6.61], [7.25, 4.96, 6.61], [3.85, 2.94, 8.04], [7.62, 6.94, 8.04], [3.89, 7.01, 8.09], [7.59, 3.02, 8.09], [1.9, 6.97, 9.5], [1.92, 2.98, 9.5], [5.69, 3.0, 9.65], [5.79, 6.99, 9.66], [1.95, 4.98, 10.84], [1.87, 0.99, 10.84], [5.75, 1.01, 11.0], [5.72, 4.99, 11.0], [3.74, 1.01, 12.39], [0.09, 5.0, 12.39], [3.77, 4.97, 12.44], [0.06, 0.98, 12.44], [3.25, 6.99, 13.73], [0.57, 3.0, 13.73], [3.05, 2.98, 13.76], [0.77, 6.97, 13.76], [4.6, 6.98, 15.76], [6.88, 2.99, 15.76], [4.4, 2.98, 15.79], [7.08, 6.96, 15.79], [3.88, 4.99, 17.08], [7.59, 1.01, 17.08], [3.91, 0.97, 17.12], [7.57, 4.96, 17.12], [1.91, 0.99, 18.54], [1.92, 4.98, 18.54], [5.7, 4.98, 18.67], [5.77, 0.99, 18.67], [1.95, 6.98, 19.89], [1.88, 2.99, 19.89], [5.74, 2.99, 20.02], [5.73, 6.98, 20.02], [3.74, 3.01, 21.44], [0.09, 7.0, 21.44], [3.77, 6.97, 21.48], [0.06, 2.98, 21.48], [3.25, 1.01, 22.77], [0.57, 5.0, 22.77], [3.05, 4.98, 22.8], [0.77, 0.99, 22.8], [4.6, 1.0, 24.8], [6.88, 4.99, 24.8], [4.4, 4.97, 24.83], [7.08, 0.98, 24.83], [3.88, 6.99, 26.12], [7.59, 3.0, 26.12], [3.91, 2.97, 26.16], [7.57, 6.96, 26.16], [1.91, 2.99, 27.63], [1.92, 6.97, 27.63], [5.7, 6.98, 27.7], [5.77, 2.99, 27.7], [1.94, 0.99, 29.02], [1.89, 4.98, 29.02], [5.75, 4.99, 29.0], [5.73, 1.0, 29.0], [3.82, 5.0, 30.47], [0.01, 1.01, 30.47], [3.84, 0.98, 30.51], [-0.01, 4.97, 30.51], [3.82, 3.0, 32.08], [0.02, 6.99, 32.08], [3.79, 6.97, 31.91], [0.05, 2.98, 31.91], [5.74, 1.0, 43.82], [0.0, 6.98, 43.71], [0.0, 1.0, 41.73], [5.74, 6.98, 41.72], [5.74, 1.0, 39.69], [0.01, 6.98, 39.69], [0.01, 1.0, 37.66], [5.74, 6.98, 37.68], [5.74, 1.0, 35.61], [7.65, 6.98, 35.69], [7.65, 1.03, 33.67], [5.74, 6.98, 33.61], [1.92, 1.0, 43.82], [3.83, 6.98, 43.71], [3.83, 1.0, 41.73], [1.92, 6.98, 41.72], [1.92, 1.0, 39.69], [3.83, 6.98, 39.69], [3.83, 1.0, 37.67], [1.93, 6.98, 37.68], [1.92, 1.0, 35.62], [3.83, 6.98, 35.65], [3.84, 0.96, 33.66], [1.91, 6.98, 33.65], [5.74, 4.98, 43.82], [0.0, 2.99, 43.71], [0.0, 4.99, 41.73], [5.74, 2.99, 41.72], [5.74, 4.98, 39.69], [0.01, 2.99, 39.69], [0.01, 4.99, 37.67], [5.75, 2.99, 37.68], [5.75, 4.99, 35.61], [0.01, 2.99, 35.65], [-0.0, 4.95, 33.66], [5.75, 2.99, 33.61], [1.92, 4.98, 43.82], [3.83, 2.99, 43.71], [3.83, 4.99, 41.73], [1.92, 2.99, 41.72], [1.92, 4.98, 39.69], [3.83, 2.99, 39.69], [3.83, 4.99, 37.66], [1.91, 2.99, 37.68], [1.92, 4.99, 35.62], [3.84, 2.99, 35.69], [3.84, 5.02, 33.67], [1.93, 2.99, 33.65]], "largest_force_eV_per_A": 0.008}, "run_times": ["structure search with the learned potential PET-MAD and D3 (120 atoms): 188 s on 16 vCPUs (AMD EPYC).", "r²SCAN+rVV10 potentials and edges of a bulk crystal in our DFT code (24 atoms): 14 s on 16 vCPUs (AMD EPYC).", "HSE06 band edges of a bulk crystal in our DFT code (24 atoms): 10 s on 60 vCPUs (AMD EPYC).", "r²SCAN+rVV10 relaxation of a slab in our DFT code, 5 runs (48 to 120 atoms): 49 to 350 s each on 16 vCPUs (AMD EPYC, Intel Xeon).", "r²SCAN+rVV10 single point of a slab in our DFT code, 5 runs (48 to 120 atoms): 51 to 416 s each on 16 vCPUs (Intel Xeon)."]}